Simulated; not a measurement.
{"film": "amorphous In–Ga–Zn oxide (In:Ga:Zn = 2:3:1)", "defect": "an added N₂ molecule", "series": "N₂ molecules in amorphous In–Ga–Zn oxide (In:Ga:Zn = 2:3:1), from site to site", "method": "Plane-wave PAW DFT in our DFT code, at the one k-point (¼, ¼, ¼) and at the film's own fixed lattice. r²SCAN found the structures, with the middle of a smooth cutoff at 330 eV in the searches and then at 540 eV. HSE06, DD-PBE0 and HISS are single points at those structures, at 510 eV. DD-PBE0 has 1/ε∞ = 0.282 of exact exchange, by the film's calculated ε∞, and HISS is a double range-separated hybrid. An even number of electrons was relaxed without spin, and then tested for a lower magnetic state in r²SCAN, but not in the hybrids. \"HSE06, relaxed\" is no single point, but has each structure converged again in HSE06. At each charge DFT relaxed starting structures about the site. Where a first round of those gave a form of the wanted sort, with an even number of electrons, a learned potential proposed more. The lowest form of that sort was taken, which needn't be the lowest in the cell. Where hops were searched, it then settled, step by step, into any lower minimum that it reaches with its charge kept, either over less than 0.2 eV or, if that minimum is no hop away, by a way no higher than its lowest hop. The film wasn't annealed about it. Only whole, neutral N₂ was searched. The first starts lay within about 3.5 Å of the chosen O, and were followed wherever they relaxed to. No dispersion correction was added, which would lower a molecule's energy in the film. Its turning and rattling are treated as harmonic vibrations, which is crude in a wide void. A hop moves the defect by over 1.5 Å, or changes which anions are bonded to each other. It keeps its charge all the way, and in r²SCAN has a barrier back of at least 0.15 eV. Ways on which the charge leaves for a band weren't aimed at, and don't count. A hop may only cross the void that it's in, and leaving that can take several times as much, so the lowest doesn't show how mobile it is. It starts beside its cell's widest void, so the barriers to leaving that are probably higher than those between narrower places. A hop's barrier is r²SCAN's highest saddle over the start, with no zero-point energy or correction for images. Where it has several, those within 0.1 eV of that one were tested too, and some lower ones, as where its prefactor is large. Its rate adds the waiting time over any of them that lengthens the wait by a quarter or more in some method. An untested one may still be the slowest. A rate is along that one way, and counts no time in any minimum but the start. A hop's end may fall further. A single hop may be undone, so these aren't the activation energies of diffusion. Climbing-image nudged elastic bands (NEBs) ran towards the likeliest neighbouring minima. A saddle was sought at each hump, and any that converged was relaxed down both sides, until saddles, or NEBs with no hump, joined the two ends, or a few rounds had run. The lowest hops found are given, with each sort of end in turn. Rates are from harmonic transition-state theory with quantum modes and no thermal expansion, times Skodje and Truhlar's tunnelling factor for a parabolic barrier. A prefactor is one saddle's rate divided by exp(−barrier/kT), so it includes the zero-point energy, which the barrier leaves out. Every method's rate has r²SCAN's prefactor, in which any other mode within 15 cm⁻¹ of zero counts as 15. The modes are the whole cell's, at the lower cutoff. Structures and charges are r²SCAN's. A way that was still unjoined after a few rounds of NEBs was dropped, unless those put it under every joined hop, in which case more were run. In, Ga and Zn count as bonded to O, F or N within 2.65, 2.35 and 2.5 Å, and to Cl within 0.35 more. Two anions are bonded within 2.1 Å, or 2.3 with Cl. A metal's count of O leaves out an added O₂. Its bond to O is broken or made if it passes that length by 0.15 Å on both sides.", "film's_making": "The film is modelled by 8 cubic, periodic and stoichiometric cells of 174 atoms, with no surface and no hydrogen of their own. A learned potential cooled each from a melt, at 10 K/ps from 1,900 to 700 K, at no pressure. r²SCAN relaxed the cells to zero pressure, though a cube keeps a shear stress of about 1 GPa, and aged them: it put a vacancy (neutral, and +2) or a proton at each O, or a hydride beside each metal atom, relaxed, undid that and relaxed again, and kept any form that was over 0.04 eV lower with no O–O or metal–metal bond. A wider search can still find lower ones. A sputtered or ALD film isn't made so, and its structure may differ.", "known_errors": "At 14 sites of seven such defects in two compositions, r²SCAN's search was repeated with about twice the starts and paths. Two, of F and Cl in an O's place, found lower starts and hadn't ended. Of the others' 14 lowest barriers, eight stayed within 0.05 eV, and six fell, by 3 to 23%, so a lower hop is often missed. Converged again in cells four times as large, in r²SCAN at the lower cutoff, 13 barriers moved by 0.06 eV (root mean square; 4% of their mean), and one of them by about 20%. Another, which moves 26 atoms, didn't converge there. At the same structures, 94 r²SCAN barriers, none of them O₂'s, differed in VASP by 0.05 eV (root mean square; 4% of their mean), and the oxide ion's by 9%. Against the RPA at the same structures, 131 barriers of F, Cl, N₂ and the oxide ion differed by 8% in r²SCAN, 4% in HSE06, 5% in DD-PBE0 and 14% in HISS (root mean squares, over their mean of 1.3 eV). These defects' prefactors weren't tested, and nor was the harmonic approximation.", "lab_check": "We know of no measured barrier or rate that is surely this defect's, so these values are unchecked.", "cell": {"atoms": "In24 Ga36 Zn12 O102", "side_Å": 13.13, "film's_density_g/cm³": 5.81}, "site": "cell 6, site 112, an O that was chosen beside its cell's widest void", "charges": [{"charge": "0", "start": {"it_is": "an N₂ molecule", "bonds": ["N–N at 1.093 Å"], "its_anions": [{"atom": "N", "its_metals_(and_how_many_O_each_has)": "none", "Bader_charge_e": -0.03}, {"atom": "N", "its_metals_(and_how_many_O_each_has)": "none", "Bader_charge_e": 0.0}]}, "search": "24 relaxations at neighbouring places, 2 NEBs and 2 saddles, some of which may be the same", "hops": [{"hop": "N₂ moves to another place", "its_move_Å": 5.62, "saddles_on_the_way": 2, "film's_change": {"furthest_move": "N by 6.47 Å", "move_over_0.5_Å": "2 N"}, "saddle": {"its_unstable_mode_moves_most": "N", "bonds": ["N–N at 1.098 Å"], "its_anions": [{"atom": "N", "its_metals_(and_how_many_O_each_has)": "none", "Bader_charge_e": 0.02}, {"atom": "N", "its_metals_(and_how_many_O_each_has)": "none", "Bader_charge_e": -0.09}], "atoms_within_3.5_Å_of_the_moving_N_xyz": "N 0.00 0.00 0.00; N 0.63 -0.81 -0.39; In 1.00 1.60 -1.94; O 2.20 1.59 0.15; Zn 1.83 0.81 1.91; O -1.28 -2.34 -0.78; O -0.81 0.53 -2.63; Zn -1.75 -0.98 -2.00; O -0.04 0.74 2.90; O 2.21 -1.22 1.63; O -0.69 -2.03 2.17; Ga -1.47 -0.49 2.79; O -2.87 0.23 1.80; Ga 1.05 -2.59 2.06; O 2.18 0.18 -2.70", "imaginary_wavenumber_cm⁻¹": 59}, "end": {"it_is": "an N₂ molecule", "bonds": ["N–N at 1.095 Å"], "its_anions": [{"atom": "N", "its_metals_(and_how_many_O_each_has)": "none", "Bader_charge_e": -0.01}, {"atom": "N", "its_metals_(and_how_many_O_each_has)": "none", "Bader_charge_e": -0.07}]}, "end_over_the_start_eV": {"r²SCAN": 0.71, "HSE06": 0.81, "DD-PBE0": 0.78, "HISS": 0.7, "HSE06, relaxed": 0.8}, "barrier_eV": {"r²SCAN": 1.03, "HSE06": 1.2, "DD-PBE0": 1.18, "HISS": 1.14, "HSE06, relaxed": 1.2}, "barrier's_range_across_methods": {"eV": 0.17, "percent_of_their_mean": 15}, "zero-point_change_eV": 0.03, "rates": {"100 °C": {"prefactor_THz": 0.11, "log10_of_the_rate_per_second": {"r²SCAN": -2.9, "HSE06": -5.2, "DD-PBE0": -4.8, "HISS": -4.4, "HSE06, relaxed": -5.2}, "range_in_decades": 2.3}, "250 °C": {"prefactor_THz": 0.11, "log10_of_the_rate_per_second": {"r²SCAN": 1.1, "HSE06": -0.5, "DD-PBE0": -0.3, "HISS": 0.0, "HSE06, relaxed": -0.5}, "range_in_decades": 1.6}, "400 °C": {"prefactor_THz": 0.11, "log10_of_the_rate_per_second": {"r²SCAN": 3.3, "HSE06": 2.1, "DD-PBE0": 2.3, "HISS": 2.5, "HSE06, relaxed": 2.0}, "range_in_decades": 1.3}}}], "notes": ["It also shifts to and from a neighbouring place, over less than 0.2 eV and with too low a barrier back to count as a hop."]}], "note_on_the_runs": "A run of rough relaxations has up to four, with the time of all and the steps of the longest.", "run_times": ["rough r²SCAN relaxations of a search, in our DFT code, 6 runs (176 atoms): 817 to 2,394 s each on 4 vCPUs (AMD EPYC, AMD EPYC 9755, Intel Xeon).", "rough r²SCAN bands, with their saddles and descents, in our DFT code, 2 runs (176 atoms): 1,781 to 2,340 s each on 4 vCPUs (AMD EPYC 9755, Intel Xeon).", "r²SCAN saddle search and single point, in our DFT code (176 atoms): 419 s on 8 vCPUs (AMD EPYC 9755).", "single points in HSE06, DD-PBE0, HISS, with the search for lower states, in our DFT code, 2 runs (176 atoms): 51 to 57 s each on one H100.", "HSE06 saddle search and single point, in our DFT code (176 atoms): 31 s on one H100.", "r²SCAN relaxation and single point, in our DFT code (176 atoms): 556 s on 8 vCPUs (Intel Xeon).", "HSE06 relaxation and single point, in our DFT code (176 atoms): 31 s on one H100.", "the whole cell's rough r²SCAN force constants, by finite differences, in our DFT code, 2 runs (176 atoms): 234 to 236 s each on one H100."]}